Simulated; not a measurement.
{"formula": "LaMoO4F", "space_group": "C2/m", "property": "effective masses", "method": {"name": "r²SCAN without spin–orbit coupling or phonons, as the bare bands' conductivity masses, averaged over each edge's carriers at 300 K", "program": "The DFT code and BoltzTraP2 26.3.1", "known_error": "We have no test on bands as narrow as its holes', whose masses depend strongly on the functional, and whose real carriers often hop as small polarons, while in our tests the electrons' masses of 12 semiconductors were 8% off HSE06's."}, "notes": ["A carrier's mass is the harmonic mean over directions.", "The distance to the next band is the least at one k-point, among the states within 0.1 eV of the edge.", "A density-of-states mass gives the effective density of states at 300 K, and can lie under the conductivity mass where a band isn't parabolic.", "Values are capped at 50 mₑ. A heavier mass is only rough, and the interpolation's noise can make it far too light.", "Coordinates of k are in the reciprocal axes of the conventional cell.", "The remaining notes are on the crystal's structure and ground state.", "In a wide-gap oxide of Ti, V, Nb, Ta, Mo or W, the gap in r²SCAN is typically 0 to 15% below the measured edge of absorption, by our tests."], "caution": "The crystal's structure or ground state is in some doubt; see the notes after the results.", "structure": {"cell": {"a": 9.981, "b": 7.666, "c": 7.152, "beta": 107.79}, "sites": [["La", "4i", 0.2054, 0, 0.11], ["Mo", "4i", 0.3502, 0, 0.7251], ["F", "4i", 0.0127, 0, 0.8248], ["O", "4i", 0.268, 0, 0.4719], ["O", "4i", 0.467, 0, 0.2238], ["O", "8j", 0.2036, 0.3195, 0.1574]], "relaxed_in": "r²SCAN", "starting_structure": "a guess, made by putting other elements into a known structure and scaling its cell"}, "values": {"electron_mass_mₑ": 1.7, "electron_masses_by_direction_mₑ": {"at 14° from a": 1.5, "along b": 1.6, "at 14° from the normal to the ab plane": 2.0}, "electron_density_of_states_mass_mₑ": 1.6, "effective_density_of_conduction_states_at_300_K_per_cm3": 5.1e+19, "conduction_bottom_at": "zone-boundary point k = (0, 0, 0.5)", "distance_to_the_next_conduction_band_eV": 0.25, "hole_mass_mₑ": 23, "hole_masses_by_direction_mₑ": {"at 2° from [101]": 12, "at 17° from [10−1]": 24, "along b": "over 50"}, "hole_density_of_states_mass_mₑ": 16, "effective_density_of_valence_states_at_300_K_per_cm3": 1.6e+21, "valence_top_at": "Γ", "distance_to_the_next_valence_band_eV": 0.11}, "ground_state": {"method": "r²SCAN", "program": "dft", "energy_above_hull_meV_per_atom": 29, "magnetic_order": "none"}, "notes_on_the_results": {"notes": ["Holes, whose edge lies at Γ: 12.4 mₑ at 2° from [101], 24.4 at 17° from [10−1] and 120 along b, with a harmonic mean of 23.1. Their density-of-states mass, with all bands and valleys, is 16.0 mₑ. At the edge's own wavevector, the next band lies 0.23 eV lower. Among the states within 0.1 eV of the edge, that vertical distance falls to about 0.11 eV.", "The remaining notes are on the crystal's structure and ground state.", "The crystal's relaxation moved far from the starting structure.", "Another structure of this formula, one built by analogy with a form of SmMoO₄F, in space group P2_1/c, lies 19 meV per atom below the crystal."]}, "run_times": {"this_property": ["r²SCAN single point with band energies, 4 runs (14 atoms, 45 k-points): from 7 s (bands at 70 k-points) to 23 s (bands at 320 k-points) on 16 vCPUs, summing to 57 s.", "BoltzTraP2, band interpolation and Boltzmann transport (14 atoms, 8 bands, 203 irreducible k-points): 4 s on 4 vCPUs (Intel Xeon).", "Together these used 15 vCPU-minutes."]}}